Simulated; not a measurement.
{"material": "F-43m CdTe(110) on F-43m InP(110)", "family": "junctions of semiconductors and insulators", "design": {"substrate": "InP", "film": "CdTe", "fit": 1}, "method": "One abrupt interface between two stoichiometric slabs in vacuum, at 0 K, with the film strained to the substrate. Indices are on the axes of each space group's standard setting. Each crystal was relaxed beforehand in r²SCAN+rVV10 in VASP. The learned potential PET-MAD ranked its faces and endings, and with D3 chose the arrangement, and but for magnetic metals and some other magnets set the film's thinning and inner displacements and each slab's far face, which DFT holds as they are. r²SCAN+rVV10 in our DFT code (PAW, 480 eV, dipole correction) relaxed up to 6 Å on each side of the interface, and the same atoms of each slab alone, for up to three pairs of endings. The values are those of the pair with the highest work of separation less the cost of its two cuts, which is the potential's less what the bare slabs gain in DFT. Band edges are those of the unstrained bulk crystals in HSE06, plus any spin–orbit shift from r²SCAN in VASP, lined up by the atoms' potentials in each slab's middle, and followed to the interface along any field there.", "check_against_measurements": {"summary": "The valence offsets were compared with published measurements on 103 pairs, whatever face was measured, and the conduction offsets on 40, many of them derived from measured gaps. They were 0.91 and 0.93 eV off (root mean square). Half of the valence offsets were within 0.38 eV, but 19 missed by over 1 eV, and the worst by 3.9 eV. Sorted afterwards, those with a face that is said to be made neutral by a partly filled plane, or with a warning of a field, did no better than predicting no change, and those with a gap of over 6 eV were about 1.2 eV off. The work and the dipole are unchecked. About a fifth of the library was added after this comparison: most of its magnets, ordered alloys and semimetals, every crystal of over 24 atoms, and those with Pr, Nd or a noble gas.", "properties": {"valence offset": {"bar": "missed, with a mean error in a change of 0.92 eV, against a bar of 0.35 and 1.76 for predicting no change", "least_change_taken_as_resolved": "0.95 eV"}, "conduction offset": {"bar": "missed, with a mean error in a change of 0.70 eV, against a bar of 0.35 and 1.42 for predicting no change", "least_change_taken_as_resolved": "0.95 eV"}}}, "known_limit": "Our DFT code often warns that a k-mesh, which is shifted off Γ, lacks the crystal's symmetry. For 107 bulk crystals with that warning, the HSE06 gaps were within 0.1 eV of VASP's. Its effect on the slabs is untested.", "warnings": ["Nothing tests how far the two crystals would react in time, or whether this interface could be grown. Other faces, endings or oxygen contents can give very different values."], "caution": "Some of these results are doubtful; see the notes after them.", "substrate": {"formula": "InP", "space_group": "F-43m", "lattice_lengths_A": [5.886, 5.886, 5.886], "face": "(110)", "cells_in_the_ending": 1, "outer_planes_before_relaxing": "InP, InP at 2.1 Å", "on_the_relaxed_bare_face": "each element's outermost atom lies at a depth of 0.0 Å for P and 0.7 Å for In", "hse06_gap_eV": 1.38, "r2scan_rvv10_gap_without_spin_orbit_coupling_eV": 1.06, "spin_orbit_coupling_included": true, "bare_ionisation_energy_eV": 5.62, "bare_electron_affinity_eV": 4.23}, "film": {"formula": "CdTe", "space_group": "F-43m", "lattice_lengths_A": [6.527, 6.527, 6.527], "face": "(110)", "cells_in_the_ending": 1, "outer_planes_before_relaxing": "CdTe, CdTe at 2.3 Å", "on_the_relaxed_bare_face": "each element's outermost atom lies at a depth of 0.0 Å for Te and 0.8 Å for Cd", "note": "The lattice lengths are the unstrained crystal's, and the bare levels the strained film's.", "hse06_gap_eV": 1.29, "r2scan_rvv10_gap_without_spin_orbit_coupling_eV": 1.17, "spin_orbit_coupling_included": true, "bare_ionisation_energy_eV": 5.49, "bare_electron_affinity_eV": 4.2}, "fit": "3 cells of CdTe(110) on 4 of InP(110), with [1-1-2] along [1-10], in 98.0 Å² and 148 atoms; the film is strained by +4.1% and +4.1% in the plane and −3.4% along its normal", "values": {"valence_offset_eV": 0.04, "conduction_offset_eV": -0.05, "work_of_separation_J_per_m2": 0.5, "shortest_distance_across_A": 2.5, "interface_dipole_eV": -0.08, "alignment": "between types I and II, as the two valence edges are nearly level"}, "standard_errors": {}, "definitions": {"valence_offset_eV": "The film's valence edge less the substrate's.", "conduction_offset_eV": "The film's conduction edge less the substrate's.", "work_of_separation_J_per_m2": "The energy to part the interface into two relaxed slabs, with the film still strained.", "shortest_distance_across_A": "The shortest distance between an atom of the substrate and one of the film.", "interface_dipole_eV": "How far joining raises the film's levels against the substrate's, from where a common vacuum level puts them."}, "search": ["the learned potential PET-MAD, with D3's dispersion, relaxed 32 placings, and has a work of separation of 0.49 J/m² for this one", "InP ends, before relaxing and in one cell of its face, in InP, InP at 2.1 Å", "CdTe ends, before relaxing and in one cell of its face, in CdTe, CdTe at 2.3 Å"], "other_endings": [], "bonding": "shortest distance across 2.50 Å (Te–P, the film's atom first); contacts within 1.17 times their covalent radii and 0.7 Å of both atoms' shortest: Te–P 1.0 per nm² at 2.50 Å, Cd–P 3.1 per nm² at 2.53–2.77 Å, Cd–In 1.0 per nm² at 2.73 Å, Te–In 2.0 per nm² at 2.84–2.86 Å", "structure": {"cell_A": [[8.324, 0.0, 0.0], [0.0, 11.772, 0.0], [0.0, 0.0, 57.6]], "symbols": "In P In P In P In P In P In P In P In P In P In P In P In P In P In P In P In P In P In P In P In P In P In P In P In P In P In P In P In P In P In P In P In P In P In P In P In P In P In P In P In P In P In P In P In P Cd Te Cd Te Cd Te Cd Te Cd Te Cd Te Cd Te Cd Te Cd Te Cd Te Cd Te Cd Te Cd Te Cd Te Cd Te Cd Te Cd Te Cd Te Cd Te Cd Te Cd Te Cd Te Cd Te Cd Te Cd Te Cd Te Cd Te Cd Te Cd Te Cd Te", "substrate_atoms": 88, "positions_from_the_learned_potential_A": [[8.32, 11.35, 7.77], [2.08, 4.23, 7.11], [2.08, 2.93, 9.33], [0.0, 1.47, 9.43], [0.0, 11.75, 11.53], [2.08, 4.38, 11.47], [2.08, 2.94, 13.57], [0.0, 1.47, 13.57], [0.0, 0.0, 15.65], [2.08, 4.41, 15.65], [2.08, 2.94, 17.73], [0.0, 1.47, 17.73], [0.0, 0.0, 19.81], [2.08, 4.41, 19.81], [2.08, 2.94, 21.9], [0.0, 1.47, 21.9], [0.02, 0.03, 24.0], [2.06, 4.35, 24.02], [2.08, 2.95, 26.19], [0.03, 1.45, 26.15], [8.22, 11.55, 28.06], [2.17, 4.61, 28.15], [8.32, 5.47, 7.77], [2.08, 10.12, 7.11], [2.08, 8.82, 9.33], [0.0, 7.35, 9.43], [0.0, 5.87, 11.53], [2.08, 10.27, 11.47], [2.08, 8.83, 13.57], [0.0, 7.36, 13.57], [0.0, 5.89, 15.65], [2.08, 10.3, 15.65], [2.08, 8.83, 17.73], [0.0, 7.36, 17.73], [0.0, 5.89, 19.81], [2.08, 10.3, 19.81], [2.08, 8.83, 21.9], [0.0, 7.36, 21.9], [8.32, 5.83, 23.93], [2.11, 10.32, 23.99], [2.02, 8.82, 26.05], [8.29, 7.36, 25.91], [0.1, 6.26, 28.2], [1.98, 10.11, 28.29], [4.16, 11.35, 7.77], [6.24, 4.23, 7.11], [6.25, 2.93, 9.33], [4.16, 1.47, 9.43], [4.16, 11.75, 11.53], [6.24, 4.38, 11.47], [6.24, 2.94, 13.57], [4.16, 1.47, 13.57], [4.16, 0.0, 15.65], [6.24, 4.41, 15.65], [6.24, 2.94, 17.73], [4.16, 1.47, 17.73], [4.16, 0.0, 19.81], [6.24, 4.41, 19.81], [6.24, 2.94, 21.9], [4.16, 1.47, 21.9], [4.18, 0.04, 23.96], [6.23, 4.38, 23.99], [6.35, 3.02, 26.15], [4.2, 1.56, 26.06], [4.04, 11.37, 27.59], [6.5, 4.51, 28.21], [4.16, 5.47, 7.77], [6.24, 10.12, 7.11], [6.25, 8.82, 9.33], [4.16, 7.35, 9.43], [4.16, 5.87, 11.53], [6.24, 10.27, 11.47], [6.24, 8.83, 13.57], [4.16, 7.36, 13.57], [4.16, 5.89, 15.65], [6.24, 10.3, 15.65], [6.24, 8.83, 17.73], [4.16, 7.36, 17.73], [4.16, 5.89, 19.81], [6.24, 10.3, 19.81], [6.24, 8.83, 21.9], [4.16, 7.36, 21.9], [4.13, 5.84, 23.96], [6.25, 10.34, 23.95], [6.17, 8.71, 25.89], [4.09, 7.29, 26.04], [4.4, 5.91, 28.19], [6.15, 10.1, 28.0], [0.95, 10.53, 49.74], [0.58, 7.85, 50.49], [4.7, 10.83, 48.2], [7.4, 0.09, 48.13], [0.55, 10.82, 45.9], [0.48, 7.92, 45.9], [1.94, 6.89, 43.67], [7.42, 0.08, 43.67], [0.55, 10.82, 41.44], [0.48, 7.92, 41.44], [4.71, 10.82, 39.21], [7.42, 0.08, 39.21], [0.55, 10.82, 36.98], [0.48, 7.92, 36.98], [4.71, 10.82, 34.75], [7.42, 0.08, 34.75], [0.76, 10.92, 32.66], [0.37, 8.08, 32.62], [5.27, 10.17, 30.47], [7.43, 0.43, 30.7], [3.72, 2.69, 49.74], [3.35, 0.01, 50.49], [7.47, 2.99, 48.2], [1.85, 4.01, 48.13], [3.33, 2.97, 45.9], [3.26, 0.08, 45.9], [4.71, 10.82, 43.67], [1.87, 4.0, 43.67], [3.33, 2.97, 41.44], [3.26, 0.08, 41.44], [7.49, 2.97, 39.21], [1.87, 4.0, 39.21], [3.33, 2.97, 36.98], [3.26, 0.08, 36.98], [7.49, 2.97, 34.75], [1.87, 4.0, 34.75], [3.37, 2.79, 32.56], [3.47, 11.69, 32.32], [7.24, 3.27, 30.29], [1.69, 3.98, 30.53], [6.5, 6.61, 49.74], [6.13, 3.93, 50.49], [1.92, 6.91, 48.2], [4.62, 7.94, 48.13], [6.1, 6.89, 45.9], [6.03, 4.0, 45.9], [7.49, 2.97, 43.67], [4.64, 7.92, 43.67], [6.1, 6.89, 41.44], [6.03, 4.0, 41.44], [1.94, 6.89, 39.21], [4.64, 7.92, 39.21], [6.1, 6.89, 36.98], [6.03, 4.0, 36.98], [1.94, 6.89, 34.75], [4.64, 7.92, 34.75], [6.11, 6.85, 32.62], [5.94, 4.02, 32.65], [1.35, 7.94, 29.97], [4.22, 7.5, 30.55]], "relaxed_positions_A": [[8.32, 11.35, 7.77], [2.08, 4.23, 7.11], [2.08, 2.93, 9.33], [0.0, 1.47, 9.43], [0.0, 11.75, 11.53], [2.08, 4.38, 11.47], [2.08, 2.94, 13.57], [0.0, 1.47, 13.57], [0.0, 0.0, 15.65], [2.08, 4.41, 15.65], [2.08, 2.94, 17.73], [0.0, 1.47, 17.73], [0.0, 0.0, 19.81], [2.08, 4.41, 19.81], [2.08, 2.94, 21.9], [0.0, 1.47, 21.9], [0.02, 0.02, 24.0], [2.06, 4.36, 24.02], [2.08, 2.95, 26.18], [0.02, 1.46, 26.14], [8.22, 11.55, 28.05], [2.17, 4.59, 28.16], [8.32, 5.47, 7.77], [2.08, 10.12, 7.11], [2.08, 8.82, 9.33], [0.0, 7.35, 9.43], [0.0, 5.87, 11.53], [2.08, 10.27, 11.47], [2.08, 8.83, 13.57], [0.0, 7.36, 13.57], [0.0, 5.89, 15.65], [2.08, 10.3, 15.65], [2.08, 8.83, 17.73], [0.0, 7.36, 17.73], [0.0, 5.89, 19.81], [2.08, 10.3, 19.81], [2.08, 8.83, 21.9], [0.0, 7.36, 21.9], [8.32, 5.84, 23.93], [2.11, 10.32, 23.99], [2.02, 8.82, 26.07], [8.29, 7.36, 25.92], [0.1, 6.24, 28.22], [1.98, 10.12, 28.3], [4.16, 11.35, 7.77], [6.24, 4.23, 7.11], [6.25, 2.93, 9.33], [4.16, 1.47, 9.43], [4.16, 11.75, 11.53], [6.24, 4.38, 11.47], [6.24, 2.94, 13.57], [4.16, 1.47, 13.57], [4.16, 0.0, 15.65], [6.24, 4.41, 15.65], [6.24, 2.94, 17.73], [4.16, 1.47, 17.73], [4.16, 0.0, 19.81], [6.24, 4.41, 19.81], [6.24, 2.94, 21.9], [4.16, 1.47, 21.9], [4.18, 0.03, 23.96], [6.23, 4.39, 23.99], [6.34, 3.03, 26.16], [4.2, 1.55, 26.06], [4.04, 11.38, 27.61], [6.49, 4.51, 28.22], [4.16, 5.47, 7.77], [6.24, 10.12, 7.11], [6.25, 8.82, 9.33], [4.16, 7.35, 9.43], [4.16, 5.87, 11.53], [6.24, 10.27, 11.47], [6.24, 8.83, 13.57], [4.16, 7.36, 13.57], [4.16, 5.89, 15.65], [6.24, 10.3, 15.65], [6.24, 8.83, 17.73], [4.16, 7.36, 17.73], [4.16, 5.89, 19.81], [6.24, 10.3, 19.81], [6.24, 8.83, 21.9], [4.16, 7.36, 21.9], [4.13, 5.84, 23.96], [6.25, 10.33, 23.95], [6.16, 8.71, 25.91], [4.09, 7.28, 26.05], [4.38, 5.92, 28.21], [6.14, 10.1, 28.02], [0.97, 10.54, 49.74], [0.6, 7.86, 50.49], [4.72, 10.84, 48.2], [7.42, 0.1, 48.13], [0.57, 10.83, 45.9], [0.5, 7.93, 45.9], [1.96, 6.9, 43.67], [7.44, 0.08, 43.67], [0.57, 10.83, 41.44], [0.5, 7.93, 41.44], [4.73, 10.83, 39.21], [7.44, 0.08, 39.21], [0.57, 10.83, 36.98], [0.5, 7.93, 36.98], [4.73, 10.83, 34.75], [7.44, 0.08, 34.75], [0.78, 10.93, 32.65], [0.37, 8.09, 32.64], [5.31, 10.14, 30.48], [7.43, 0.42, 30.71], [3.74, 2.69, 49.74], [3.37, 0.01, 50.49], [7.49, 2.99, 48.2], [1.87, 4.02, 48.13], [3.34, 2.98, 45.9], [3.28, 0.08, 45.9], [4.73, 10.83, 43.67], [1.89, 4.01, 43.67], [3.34, 2.98, 41.44], [3.28, 0.08, 41.44], [7.51, 2.98, 39.21], [1.89, 4.01, 39.21], [3.34, 2.98, 36.98], [3.28, 0.08, 36.98], [7.51, 2.98, 34.75], [1.89, 4.01, 34.75], [3.39, 2.79, 32.55], [3.48, 11.69, 32.33], [7.23, 3.25, 30.29], [1.7, 3.95, 30.53], [6.52, 6.62, 49.74], [6.15, 3.94, 50.49], [1.94, 6.92, 48.2], [4.64, 7.95, 48.13], [6.12, 6.9, 45.9], [6.05, 4.01, 45.9], [7.51, 2.98, 43.67], [4.66, 7.93, 43.67], [6.12, 6.9, 41.44], [6.05, 4.01, 41.44], [1.96, 6.9, 39.21], [4.66, 7.93, 39.21], [6.12, 6.9, 36.98], [6.05, 4.01, 36.98], [1.96, 6.9, 34.75], [4.66, 7.93, 34.75], [6.12, 6.86, 32.59], [5.96, 4.04, 32.67], [1.29, 8.0, 29.94], [4.19, 7.51, 30.58]], "largest_force_eV_per_A": 0.019}, "notes_on_the_results": {"warnings": ["The joined cell has rearranged, moving an atom of Cd in CdTe by 1.3 Å, and another search could end elsewhere."]}, "run_times": ["structure search with the learned potential PET-MAD and D3 (148 atoms): 224 s on 16 vCPUs (Intel Xeon).", "r²SCAN+rVV10 potentials and edges of a bulk crystal in our DFT code, 2 runs (2 atoms): 4 to 13 s each on 16 vCPUs (AMD EPYC, Intel Xeon).", "HSE06 band edges of a bulk crystal in our DFT code, 2 runs (2 atoms): 9 to 19 s each on 16 vCPUs (AMD EPYC, Intel Xeon).", "r²SCAN+rVV10 relaxation of a slab in our DFT code, 3 runs (60 to 148 atoms): 57 to 351 s each on 16 vCPUs (AMD EPYC).", "r²SCAN+rVV10 single point of a slab in our DFT code, 3 runs (60 to 148 atoms): 58 to 284 s each on 16 vCPUs (AMD EPYC)."]}